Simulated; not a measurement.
{"material": "A monolayer of Pb₂SeTe (Pb and Se above, Pb and Te below), of SnS's type, with 180° walls", "series": ["180° walls in monolayers of SnS's type, with X and Se above, X and Te below: the element X changes", "180° walls in monolayers of SnS's type, with Pb and X above, Pb and Te below: the element X changes", "180° walls in monolayers of SnS's type, with Pb and Se above, Pb and X below: the element X changes"], "method": "Plane-wave PAW DFT in VASP, with static nuclei and no spin or spin–orbit coupling, for a free-standing layer. The layer's type of structure is assumed, and it may never have been made in that form. Stripes of the two polarities, with two uncharged walls along the first lattice vector, are relaxed in r²SCAN+rVV10 and PBEsol, each on its own uniform layer's lattice, at 400 eV and 8×1 k-points in the wider cell. The starts aren't shaken, so a wall may be at a minimum or at the top of its barrier to motion, and no reconstruction was searched for. The FFT grids are set by hand, so that compared runs share them, and VASP warns wherever one is under its accurate size.", "definitions": "The layer has two puckered planes, in a rectangular cell of 4 atoms. Its polar shift is the metals' along x (armchair), against the chalcogens that they face across the layer. A wall's energy is half the stripes' over the uniform layer's in the same cell, per length, and is negative if stripes are preferred. It's a lone wall's only where the stripes reach nearly the whole uniform shift. Its width is twice the uniform shift over the steepest gradient between rows, and so can't be much under their spacing. This layer's rows alternate even with no walls, so for the width and the share each row's shift is scaled by its own uniform one. The share is then a mean over neighbouring rows.", "known_errors": ["These walls weren't checked against measurements. Their energy follows the depth of the polar well, which differs widely between the methods."], "doubts": ["Some of these results are doubtful; see the notes after them."], "walls that start on a row with an upper metal, in a period of 6 cells": {"the_stripes_vanish_in": ["PBEsol"], "energy_of_a_wall_meV_per_A": {"r²SCAN+rVV10": 6.95}, "share_of_the_uniform_shift_that_the_stripes_reach": {"r²SCAN+rVV10": 0.63}, "r²SCAN+rVV10": {"distance_between_walls_A": 13.5, "polar_shift_of_each_row_A": [0.0, 0.029, 0.163, 0.055, 0.163, 0.029, 0.0, -0.029, -0.163, -0.055, -0.163, -0.029], "polar_shifts_of_the_first_two_rows_with_no_walls_A": [0.24, 0.093]}}, "walls that start on a row with an upper metal, in a period of 10 cells": {"the_stripes_vanish_in": ["PBEsol"], "energy_of_a_wall_meV_per_A": {"r²SCAN+rVV10": 7.25}, "width_A": {"r²SCAN+rVV10": 11.2}, "share_of_the_uniform_shift_that_the_stripes_reach": {"r²SCAN+rVV10": 0.9}, "r²SCAN+rVV10": {"distance_between_walls_A": 22.4, "polar_shift_of_each_row_A": [0.0, 0.034, 0.182, 0.072, 0.23, 0.08, 0.23, 0.072, 0.182, 0.034, 0.0, -0.034, -0.182, -0.072, -0.23, -0.08, -0.23, -0.072, -0.182, -0.034], "polar_shifts_of_the_first_two_rows_with_no_walls_A": [0.24, 0.094]}}, "walls that start between two rows, in a period of 6 cells": {"the_stripes_vanish_in": ["PBEsol"], "energy_of_a_wall_meV_per_A": {"r²SCAN+rVV10": 6.95}, "share_of_the_uniform_shift_that_the_stripes_reach": {"r²SCAN+rVV10": 0.65}, "r²SCAN+rVV10": {"distance_between_walls_A": 13.5, "polar_shift_of_each_row_A": [-0.069, 0.01, 0.12, 0.053, 0.184, 0.045, 0.069, -0.01, -0.12, -0.053, -0.184, -0.045], "polar_shifts_of_the_first_two_rows_with_no_walls_A": [0.24, 0.093]}}, "walls that start between two rows, in a period of 10 cells": {"the_stripes_vanish_in": ["PBEsol"], "energy_of_a_wall_meV_per_A": {"r²SCAN+rVV10": 7.24}, "width_A": {"r²SCAN+rVV10": 9.8}, "share_of_the_uniform_shift_that_the_stripes_reach": {"r²SCAN+rVV10": 0.9}, "r²SCAN+rVV10": {"distance_between_walls_A": 22.4, "polar_shift_of_each_row_A": [-0.076, 0.013, 0.136, 0.064, 0.224, 0.08, 0.232, 0.077, 0.21, 0.052, 0.076, -0.013, -0.136, -0.064, -0.224, -0.08, -0.232, -0.077, -0.21, -0.052], "polar_shifts_of_the_first_two_rows_with_no_walls_A": [0.24, 0.094]}}, "walls that start on a row with a lower metal, in a period of 6 cells": {"the_stripes_vanish_in": ["PBEsol"], "energy_of_a_wall_meV_per_A": {"r²SCAN+rVV10": 6.94}, "share_of_the_uniform_shift_that_the_stripes_reach": {"r²SCAN+rVV10": 0.67}, "r²SCAN+rVV10": {"distance_between_walls_A": 13.5, "polar_shift_of_each_row_A": [-0.099, 0.0, 0.099, 0.052, 0.187, 0.052, 0.099, 0.0, -0.099, -0.052, -0.187, -0.052], "polar_shifts_of_the_first_two_rows_with_no_walls_A": [0.24, 0.093]}}, "walls that start on a row with a lower metal, in a period of 10 cells": {"the_stripes_vanish_in": ["PBEsol"], "energy_of_a_wall_meV_per_A": {"r²SCAN+rVV10": 7.22}, "width_A": {"r²SCAN+rVV10": 9.9}, "share_of_the_uniform_shift_that_the_stripes_reach": {"r²SCAN+rVV10": 0.9}, "r²SCAN+rVV10": {"distance_between_walls_A": 22.4, "polar_shift_of_each_row_A": [-0.108, 0.0, 0.108, 0.058, 0.219, 0.079, 0.232, 0.079, 0.219, 0.058, 0.108, 0.0, -0.108, -0.058, -0.219, -0.079, -0.232, -0.079, -0.219, -0.058], "polar_shifts_of_the_first_two_rows_with_no_walls_A": [0.24, 0.094]}}, "lower_wall_in_the_wider_stripes": {"r²SCAN+rVV10": "too close to tell"}, "r²SCAN+rVV10_structure_of_the_wider_stripes_with_walls_on_a_row_with_a_lower_metal": {"cell_A": [[4.5574, 0.0, 0.0], [0.0, 44.8644, 0.0], [0.0, 0.0, 18.0]], "fractional_positions": {"Pb": "0.0162 0.0003 0.5800; 0.5423 0.0500 0.4278; 0.0684 0.0997 0.5800; 0.5506 0.1500 0.4287; 0.0957 0.1997 0.5826; 0.5552 0.2500 0.4299; 0.0995 0.3000 0.5833; 0.5552 0.3500 0.4299; 0.0957 0.4003 0.5826; 0.5506 0.4500 0.4287; 0.0684 0.5003 0.5800; 0.5423 0.5500 0.4278; 0.0162 0.5997 0.5800; 0.5340 0.6500 0.4287; 0.9889 0.6997 0.5826; 0.5294 0.7500 0.4299; 0.9851 0.8000 0.5833; 0.5294 0.8500 0.4299; 0.9889 0.9003 0.5826; 0.5340 0.9500 0.4287", "Se": "0.5423 0.0500 0.5831; 0.5377 0.1494 0.5841; 0.5379 0.2498 0.5854; 0.5379 0.3502 0.5854; 0.5377 0.4506 0.5841; 0.5423 0.5500 0.5831; 0.5469 0.6494 0.5841; 0.5467 0.7498 0.5854; 0.5467 0.8502 0.5854; 0.5469 0.9506 0.5841", "Te": "0.0399 0.0000 0.4138; 0.0447 0.1000 0.4138; 0.0478 0.2000 0.4165; 0.0486 0.3000 0.4172; 0.0478 0.4000 0.4165; 0.0447 0.5000 0.4138; 0.0399 0.6000 0.4138; 0.0368 0.7000 0.4165; 0.0360 0.8000 0.4172; 0.0368 0.9000 0.4165"}}, "notes_on_the_results": {"doubts": ["In PBEsol even the wider stripes vanish as they relax, so no wall is given. Stripes that were wider still might survive.", "No result for LDA: The layer has no polar well, and so no wall."]}, "run_times": ["r²SCAN+rVV10 relaxation in VASP, 4 runs (4 atoms): 266 to 931 s each on 16 vCPUs (AMD EPYC).", "r²SCAN+rVV10 relaxation in VASP, 14 runs (24 to 40 atoms): 731 to 5,102 s each on 32 vCPUs (AMD EPYC).", "PBEsol relaxation in VASP, 2 runs (4 atoms): 135 to 557 s each on 8 vCPUs (AMD EPYC, Intel Xeon).", "PBEsol relaxation in VASP (4 atoms): 202 s on 16 vCPUs (Intel Xeon).", "PBEsol relaxation in VASP, 12 runs (24 to 40 atoms): 264 to 1,998 s each on 32 vCPUs (AMD EPYC, Intel Xeon).", "LDA relaxation in VASP, 2 runs (4 atoms): 70 to 541 s each on 8 vCPUs (AMD EPYC, Intel Xeon)."]}